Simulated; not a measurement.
{"film": "amorphous Ga–Zn oxide (Ga:Zn = 2:1)", "defect": "an added N₂ molecule", "series": "N₂ molecules in amorphous Ga–Zn oxide (Ga:Zn = 2:1), from site to site", "method": "Plane-wave PAW DFT in our DFT code, at the one k-point (¼, ¼, ¼) and at the film's own fixed lattice. r²SCAN found the structures, with the middle of a smooth cutoff at 330 eV in the searches and then at 540 eV. HSE06, DD-PBE0 and HISS are single points at those structures, at 510 eV. DD-PBE0 has 1/ε∞ = 0.313 of exact exchange, by the film's calculated ε∞, and HISS is a double range-separated hybrid. An even number of electrons was relaxed without spin, and then tested for a lower magnetic state in r²SCAN, but not in the hybrids. \"HSE06, relaxed\" is no single point, but has each structure converged again in HSE06. At each charge DFT relaxed starting structures about the site. Where a first round of those gave a form of the wanted sort, with an even number of electrons, a learned potential proposed more. The lowest form of that sort was taken, which needn't be the lowest in the cell. Where hops were searched, it then settled, step by step, into any lower minimum that it reaches with its charge kept, either over less than 0.2 eV or, if that minimum is no hop away, by a way no higher than its lowest hop. The film wasn't annealed about it. Only whole, neutral N₂ was searched. The first starts lay within about 3.5 Å of the chosen O, and were followed wherever they relaxed to. No dispersion correction was added, which would lower a molecule's energy in the film. Its turning and rattling are treated as harmonic vibrations, which is crude in a wide void. A formation energy counts from the free molecule at rest. The edges are from a 2×2×2 mesh through Γ. Electrons that spread over more than a quarter of the atoms are the band's, and give no value. Atoms' charges and spins, lengths and harmonic wavenumbers are r²SCAN's, the last with all but the defect's own atoms held. A free energy adds the ideal gases, those atoms' modes and an O₂'s spin states, less the chosen O's three modes for each O of the film that those atoms include or replace, and no other change in the film's vibrations or edges. To see whether the glass itself had relaxed, each of r²SCAN's forms was undone and relaxed, which can miss a gain. A form one hop away wasn't, and may include one. It's the end of a hop that was recorded, and others may end lower. In, Ga and Zn count as bonded to O, F or N within 2.65, 2.35 and 2.5 Å, and to Cl within 0.35 more. Two anions are bonded within 2.1 Å, or 2.3 with Cl. A metal's count of O leaves out an added O₂. Its bond to O is broken or made if it passes that length by 0.15 Å on both sides. Coordinates are in Å from the middle of the defect's anions, or from the O that has most of a lone hole, as are a form's distances to the chosen site and to other forms. The film's change leaves out any atom that is added or taken out, with its bonds.", "film's_making": "The film is modelled by 8 cubic, periodic and stoichiometric cells of 168 atoms, with no surface and no hydrogen of their own. A learned potential cooled each from a melt, at 10 K/ps from 1,900 to 700 K, at no pressure. r²SCAN relaxed the cells to zero pressure, though a cube keeps a shear stress of about 1 GPa, and aged them: it put a vacancy (neutral, and +2) or a proton at each O, or a hydride beside each metal atom, relaxed, undid that and relaxed again, and kept any form that was over 0.04 eV lower with no O–O or metal–metal bond. A wider search can still find lower ones. A sputtered or ALD film isn't made so, and its structure may differ.", "known_errors": "At 30 sites of ten such defects in three compositions, r²SCAN's search was repeated with up to twice the starts and other random shakes. Of their 55 forms, 51 kept their energy within 0.05 eV. The other four differed by 0.3 to 0.5 eV (20 to 35% of r²SCAN's mean gap), two each way, so a search can miss a lower form. In cells four times as large, relaxed again in r²SCAN at the lower cutoff and with no new search, 55 formation energies moved by 0.13 eV, and 39 levels by 0.12 (root mean squares; both about 9% of that gap). Those of charged added O, of two holes and of two trapped electrons moved by up to 0.5. At the same structures, 16 r²SCAN levels differed in VASP by 0.04 eV, and 47 formation energies by 0.08 (root mean squares; 3 and 6% of that gap).", "lab_check": "No energy or level of this defect in an amorphous film was compared with a measurement, so those and their trends with composition are unchecked.", "cell": {"atoms": "Ga48 Zn24 O96", "side_Å": 12.77, "film's_density_g/cm³": 5.08}, "site": "cell 2, site 85, an O that was chosen beside its cell's widest void", "cell's_gap_eV": {"r²SCAN": 1.55, "HSE06": 2.74, "DD-PBE0": 4.08, "HISS": 3.7, "HSE06, relaxed": 2.79}, "charges": [{"charge": "0", "starting_structures": "27", "it_is": "an N₂ molecule", "bonds": ["N–N at 1.098 Å"], "its_anions": [{"atom": "N", "its_metals_(and_how_many_O_each_has)": "Zn at 2.32 Å (3 O)", "Bader_charge_e": -0.03}, {"atom": "N", "its_metals_(and_how_many_O_each_has)": "Zn at 2.35 Å (4 O), Zn at 2.45 Å (4 O)", "Bader_charge_e": -0.09}], "from_the_chosen_site_Å": 3.1, "film's_change": {"furthest_move": "Zn by 1.55 Å", "move_over_0.5_Å": "1 Zn and 3 O", "bonds_broken": "1 Zn–O", "bonds_made": "2 Ga–O and 1 Zn–O"}, "atoms_within_3.5_Å_xyz": "N 0.43 0.07 -0.34; N -0.43 -0.07 0.34; Zn -0.51 0.80 2.52; Zn 1.22 -0.92 -2.28; O 1.62 2.26 0.19; O -2.53 1.11 -0.67; Zn -1.63 -1.83 1.55; O -0.55 -1.14 -2.77; Zn -2.00 0.06 -2.30; O -0.39 -3.00 0.62; O -0.46 -1.07 2.92; O 2.07 -2.19 -1.11; O -1.02 2.50 1.74; Zn 1.60 2.16 -1.83; Ga 1.45 -2.96 0.46; O 1.61 1.11 2.71", "its_own_atoms'_wavenumbers_cm⁻¹": [2326, 279, 249, 194, 162, 124], "formation_energy_eV": {"r²SCAN": 0.8, "HSE06": 1.3, "DD-PBE0": 1.29, "HISS": 1.31, "HSE06, relaxed": 1.29}, "to_add_for_a_free_energy_eV": {"against": "1 bar of N₂"}}], "notes": ["At charge 0, the film doesn't go back once the defect is undone, but in r²SCAN stays 0.21 eV over where it began."], "note_on_the_runs": "A run of rough relaxations has up to four, with the time of all and the steps of the longest.", "run_times": ["rough r²SCAN relaxations of a search, in our DFT code, 9 runs (168 to 170 atoms): 57 to 1,170 s each on 4 vCPUs (AMD EPYC, Intel Xeon).", "relaxations with a learned potential, and not DFT (170 atoms): 7 s on one shared H100.", "r²SCAN relaxation and single point, in our DFT code, 3 runs (168 to 170 atoms): 152 to 199 s each on 8 vCPUs (AMD EPYC).", "single points in HSE06, DD-PBE0, HISS, with the search for lower states, in our DFT code (170 atoms): 39 s on one H100.", "HSE06 relaxation and single point, in our DFT code (170 atoms): 29 s on one H100.", "r²SCAN force constants by finite differences, in our DFT code, 2 runs (168 to 170 atoms): 215 to 450 s each on 8 vCPUs (AMD EPYC).", "the molecule N₂ in each method, with its modes, in our DFT code (2 atoms): 212 s on 8 vCPUs (Intel Xeon).", "single points in HSE06, DD-PBE0, HISS, with the search for lower states, in our DFT code (168 atoms): 1,977 s on 16 vCPUs (Intel Xeon).", "HSE06 relaxation and single point, in our DFT code (168 atoms): 327 s on 16 vCPUs (AMD EPYC).", "single points in r²SCAN, HSE06, DD-PBE0, HISS, with the search for lower states, in our DFT code (168 atoms): 2,506 s on 32 vCPUs (AMD EPYC).", "single points in HSE06, with the search for lower states, in our DFT code (168 atoms): 42 s on one H100."]}